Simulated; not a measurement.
{"formula": "Gd3Cu2Ge4", "space_group": "C2/m", "property": "orbital make-up of the electronic states", "method": {"name": "r²SCAN, with Löwdin's projections of the states", "program": "our DFT code", "known_error": "In our tests on 61 crystals, our DFT code and VASP agreed within 0.05 eV on a centre and 1 point on a share nine times in ten, but another choice of orbitals often changes a share by 10 to 60% of itself, and typically moves a centre by 0.1 eV, or by 0.3 for an early metal's d and 0.7 for a metal's p."}, "notes": ["Our DFT code projects the states on free atoms' orbitals, made orthogonal by Löwdin's method, and our own script averages over energy, so counts and shares are approximate.", "A shell's centre is the mean energy of the middle 80% of its filled states, over all its element's atoms, and its marks are the means around their 10% and 90% points. Its count includes its share of the bonds, so a formally empty shell has one too.", "r²SCAN puts Gd's filled 4f states about 3 eV too high, and its empty ones too low.", "Energies are from the Fermi level, and states are counted down to −12 eV, or −17 for Gd 5d, Ge 4s and Ge 4p. A shell may have gaps between its marks, so its centre is a mean and needn't be a level. Weight in a distant band can pull a mark far out, and the centre too.", "Densities of states are of both spins, and are converged to about 5%, except beside narrow peaks and in dips. Those at the Fermi level are averaged over about 0.1 eV, so beside a steep edge they take in its tail.", "The rest of the states lies in shells that aren't named, such as most elements' outer s, or in no orbital, as between the atoms. Most metals' empty p shells aren't projected on, so their neighbours' counts and shares take in part of that weight.", "The d shell of Gd is wide enough to take in part of the neighbours' states, so its weight in the filled states and at the Fermi level can be too high.", "These states are calculated without spin–orbit coupling, which would split Gd 4f.", "The remaining notes are on the crystal's structure and ground state.", "r²SCAN can choose the wrong magnetic order in a metal."], "structure": {"cell": {"a": 10.837, "b": 4.164, "c": 8.18, "beta": 101.44}, "sites": [["Gd", "2a", 0, 0, 0], ["Gd", "4i", 0.3386, 0, 0.3321], ["Cu", "4i", 0.3899, 0, 0.7164], ["Ge", "4i", 0.0631, 0, 0.387], ["Ge", "4i", 0.2865, 0, 0.9395]], "relaxed_in": "r²SCAN", "starting_structure": "a guess, made by putting other elements into another crystal's structure, and relaxing or resizing it with learned potentials"}, "values": {"filled_shells": {"Gd 5d": {"electrons_per_atom": 2.2, "centre_eV": -2.54, "lower_mark_eV": -8.0, "upper_mark_eV": -0.4}, "Gd 4f": {"electrons_per_atom": 7.0, "centre_eV": -5.52, "lower_mark_eV": -5.6, "upper_mark_eV": -5.5}, "Cu 3d": {"electrons_per_atom": 9.7, "centre_eV": -3.61, "lower_mark_eV": -4.3, "upper_mark_eV": -2.6}, "Ge 4s": {"electrons_per_atom": 1.3, "centre_eV": -9.1, "lower_mark_eV": -11.1, "upper_mark_eV": -4.7}, "Ge 4p": {"electrons_per_atom": 3.1, "centre_eV": -3.03, "lower_mark_eV": -6.4, "upper_mark_eV": -1.0}}, "states_at_the_fermi_level_per_eV_per_atom": 0.29, "mean_states_per_eV_per_atom_in_ranges_from_the_fermi_level": {"−1.5 to 0 eV": 0.48, "−0.3 to 0 eV": 0.27, "0 to 0.3 eV": 0.32, "0 to 1.5 eV": 0.6}, "shares_at_the_fermi_level_percent": {"Gd 5d": 60, "Ge 4p": 22, "Cu 3d": 5, "Ge 4s": 3, "Gd 4f": 2, "the rest": 7}, "states_at_the_fermi_level_per_eV_per_atom_of_its_element": {"Gd 5d": 0.52, "Gd 4f": 0.021, "Cu 3d": 0.069, "Ge 4s": 0.021, "Ge 4p": 0.14}}, "ground_state": {"method": "r²SCAN", "program": "our DFT code", "energy_above_hull_meV_per_atom": 0, "magnetic_order": "ferromagnetic"}, "notes_on_the_results": {"notes": ["Within 1.5 eV of the Fermi level the density of states, per eV and atom and averaged over about 0.1 eV, is highest (4.40) at the upper end of that range. Within 1.5 eV of the Fermi level it is lowest (0.26) at −0.15 eV."]}, "run_times": {"this_property": ["Our DFT code, r²SCAN single point with density of states (9 atoms, 405 k-points, 2,312-point k-mesh for the density of states, spin-polarised): 77 s on 16 vCPUs (AMD EPYC)."]}}